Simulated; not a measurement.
{"series": "Local modes of C_O–H_i(+3) across hosts", "what_changes": "the host", "about": "These values are gathered from the members' own records, and the series may have further members that aren't given here. A pair of members is compared in the methods that have both. The methods disagree on it if two put it in opposite orders, each by more than any stated margin, and it's otherwise too close to tell if one is within that margin. Signs are counted likewise. A percentage is null where the mean size is within the margin. Agreement between methods doesn't show that they're right.", "quantities": [{"quantity": "the harmonic wavenumber of the highest local vibrational mode of the defect's light atoms and their neighbours, in cm⁻¹", "methods_and_checks": ["Plane-wave PAW DFT in VASP, by finite displacements, in cells of 64 to 224 sites. Each method relaxes the defect itself, on one fixed lattice. A mode counts as local only outside the host's phonon bands, so a defect with none may still vibrate faster than one whose mode lies in a gap between them. Another method's value is for the mode that is highest in r²SCAN, though it may not be that method's own highest. It's r²SCAN's value times their ratio, which may be from a smaller cell or fewer k-points. A small v is a vacancy. For modes of H, r²SCAN passed a check against 43 measured lines, mostly stretches, in Si, Ge, III–V and II–VI compounds and oxides. Taking the anharmonic fundamental where one is given, it was 3.3% off on average and 12% at worst, and its changes between defects in one host were 15% off, with the right sign in all 61 that were over 3%. Ten of those stretches have only a harmonic value, which was 5% too high on average. With the same anharmonic shifts, HSE06 was about 4% off (mostly too high), PBEsol 6% (mostly too low) and RPBE 3%."], "members": [{"member": "Hf₀.₅Zr₀.₅O₂ in hafnia's polar orthorhombic form, with Hf and Zr in alternate (001) planes", "note": "In r²SCAN it lies 284% above the host's phonon bands. The light atom with the largest share is H (93%), which is nearest to C at 1.09 Å and Zr at 2.42 Å. Its form may be metastable in r²SCAN.", "r²SCAN": 3009.0, "HSE06": 3044.0, "PBEsol": 2870.0, "RPBE": 2951.0}, {"member": "monoclinic HfO₂", "note": "In r²SCAN it lies 287% above the host's phonon bands. The light atom with the largest share is H (93%), which is nearest to C at 1.08 Å and Hf at 2.32 Å.", "r²SCAN": 3175.0, "HSE06": 3221.0, "PBEsol": 3032.0, "RPBE": 3103.0}, {"member": "monoclinic ZrO₂", "note": "In r²SCAN it lies 285% above the host's phonon bands. The light atom with the largest share is H (93%), which is nearest to C at 1.09 Å and Zr at 2.42 Å.", "r²SCAN": 3104.0, "HSE06": 3123.0, "PBEsol": 2972.0, "RPBE": 3063.0}, {"member": "polar orthorhombic HfO₂", "note": "In r²SCAN it lies 284% above the host's phonon bands. The light atom with the largest share is H (93%), which is nearest to C at 1.09 Å and Hf at 2.41 Å.", "r²SCAN": 3018.0, "HSE06": 3057.0, "PBEsol": 2875.0, "RPBE": 2957.0}, {"member": "α-Al₂O₃", "note": "In r²SCAN it lies 278% above the host's phonon bands. The light atom with the largest share is H (93%), which is nearest to C at 1.06 Å and Al at 1.81 Å.", "r²SCAN": 3317.0, "HSE06": 3345.0, "PBEsol": 3128.0, "RPBE": 3223.0}, {"member": "β-Ga₂O₃", "note": "In r²SCAN it lies 278% above the host's phonon bands. The light atom with the largest share is H (93%), which is nearest to C at 1.09 Å.", "r²SCAN": 3060.0, "HSE06": 3071.0, "PBEsol": 2922.0, "RPBE": 3016.0}], "agreement": {"margin": 10.0, "all methods": {"on_each_member's_sign": {"agree": 6, "disagree": 0}, "on_each_pair's_order": {"agree": 14, "disagree": 0, "too_close_to_tell": 1}}, "HSE06 against r²SCAN": {"on_each_member's_sign": {"agree": 6, "disagree": 0}, "on_each_pair's_order": {"agree": 14, "disagree": 0, "too_close_to_tell": 1}, "mean_difference": 29.7, "mean_absolute_difference_as_percent_of_the_mean_size": 1.0, "mean_absolute_difference_in_changes_between_members_as_percent_of_their_mean_size": 11.8}, "PBEsol against r²SCAN": {"on_each_member's_sign": {"agree": 6, "disagree": 0}, "on_each_pair's_order": {"agree": 14, "disagree": 0, "too_close_to_tell": 1}, "mean_difference": -147.0, "mean_absolute_difference_as_percent_of_the_mean_size": 4.7, "mean_absolute_difference_in_changes_between_members_as_percent_of_their_mean_size": 14.8}, "RPBE against r²SCAN": {"on_each_member's_sign": {"agree": 6, "disagree": 0}, "on_each_pair's_order": {"agree": 14, "disagree": 0, "too_close_to_tell": 1}, "mean_difference": -61.7, "mean_absolute_difference_as_percent_of_the_mean_size": 2.0, "mean_absolute_difference_in_changes_between_members_as_percent_of_their_mean_size": 17.1}}}]}